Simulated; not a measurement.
{"formula": "Nb2AuAl", "space_group": "I4/mmm", "property": "plasma frequency and Fermi velocity", "method": {"name": "r²SCAN", "program": "The DFT code and BoltzTraP2 26.3.1", "known_error": "In our tests on 28 metals, its plasma frequencies missed the measured ones by 13% in the median and were mostly too high, most of all in the magnets Fe and FeSn, at 1.7 and 2.6 times the measured."}, "notes": ["BoltzTraP2 interpolated the bands from 1268 irreducible k-points. The sums over the Fermi surface are at 300 K, without spin–orbit coupling. The plasma frequency is Drude's, unscreened. All electrons are taken to have one mean free path λ, which isn't calculated. Correlations that make electrons heavier are left out."], "values": {"plasma_frequency_eV": 5.0, "rms_fermi_velocity_1e5_m_per_s": 4.79, "resistivity_times_mean_free_path_1e-16_ohm_m2": 10.9, "lowest_plasma_frequency_eV": 4.35, "highest_plasma_frequency_eV": 5.29, "resistivity_times_mean_free_path_along_best_axis_1e-16_ohm_m2": 9.46, "resistivity_times_mean_free_path_along_worst_axis_1e-16_ohm_m2": 15.4}, "structure": {"cell": {"a": 3.896, "c": 8.861}, "sites": [["Nb", "4d", 0, 0.5, 0.25], ["Au", "2a", 0, 0, 0], ["Al", "2b", 0, 0, 0.5]], "relaxed_in": "r²SCAN", "starting_structure": "a guess, made by putting other elements into another crystal's structure, and relaxing or resizing it with learned potentials"}, "ground_state": {"method": "r²SCAN", "program": "dft", "energy_above_hull_meV_per_atom": 0, "magnetic_order": "none"}, "notes_on_the_results": {"notes": ["The plasma frequency is 5.29 eV in the ab plane and 4.35 along c, with a root mean square of 5.00. On their own k-mesh, these sums have 0.70 states per eV and atom at the Fermi level.", "The resistivity times λ is 9.46 × 10⁻¹⁶ Ω m² in the ab plane and 15.4 along c, with a harmonic mean of 10.9.", "The remaining notes are on the crystal's structure and ground state.", "The crystal's relaxation began in space group Immm with 4 atoms in the primitive cell, and ended within 0.03 Å of the higher symmetry of space group I4/mmm."]}, "run_times": {"this_property": ["r²SCAN single point with band energies, 4 runs (4 atoms, 600 k-points): from 9 s (bands at 195 k-points) to 13 s (bands at 503 k-points) on 4 vCPUs (AMD EPYC), summing to 43 s.", "r²SCAN single point with band energies (4 atoms, 600 k-points, bands at 1,268 k-points): 11 s on 16 vCPUs (AMD EPYC).", "BoltzTraP2, band interpolation and Boltzmann transport, 3 runs (4 atoms, 3 bands): from 9 s (195 irreducible k-points) to 15 s (1,268 irreducible k-points) on 4 vCPUs (AMD EPYC), summing to 34 s.", "Together these used 8.1 vCPU-minutes."]}}